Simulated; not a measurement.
{"material": "Fm-3m Mg₂Ge(111) on Fd-3m Si(111)", "family": "junctions of semiconductors and insulators", "design": {"substrate": "Si", "film": "Mg2Ge", "fit": 1}, "method": "One abrupt interface between two stoichiometric slabs in vacuum, at 0 K, with the film strained to the substrate. Indices are on the axes of each space group's standard setting. Each crystal was relaxed beforehand in r²SCAN+rVV10 in VASP. The learned potential PET-MAD ranked its faces and endings, and with D3 chose the arrangement, and but for magnetic metals and some other magnets set the film's thinning and inner displacements and each slab's far face, which DFT holds as they are. r²SCAN+rVV10 in our DFT code (PAW, 480 eV, dipole correction) relaxed up to 6 Å on each side of the interface, and the same atoms of each slab alone, for up to three pairs of endings. The values are those of the pair with the highest work of separation less the cost of its two cuts, which is the potential's less what the bare slabs gain in DFT. A bare slab of diamond, Si, Ge or SiC is then run again, as a single point, from parallel and opposed spins on its atoms that lack a fourth neighbour. If that lowers it by over 0.02 J/m², the joined cell is run from the same start. A cell that spin lowers by over 0.005 J/m², and leaves with a force of over 0.3 eV/Å, is relaxed again with it, and each cell's lowest state counts. That is done for the first pair of endings, and for any other that trails it by less than the first's bare slabs gain plus 0.15 J/m², and their ranking then counts each joined cell's gain too. Band edges are those of the unstrained bulk crystals in HSE06, plus any spin–orbit shift, lined up by the atoms' potentials in each slab's middle, and followed to the interface along any field there. The spin–orbit shifts of Mg₂Ge are from r²SCAN in VASP.", "check_against_measurements": {"summary": "The valence offsets were compared with published measurements on 103 pairs, whatever face was measured, and the conduction offsets on 40, many of them derived from measured gaps. They were 0.91 and 0.93 eV off (root mean square). Half of the valence offsets were within 0.38 eV, but 19 missed by over 1 eV, and the worst by 3.9 eV. Sorted afterwards, those with a face that is said to be made neutral by a partly filled plane, or with a warning of a field, did no better than predicting no change, and those with a gap of over 6 eV were about 1.2 eV off. The work and the dipole are unchecked. About a fifth of the library was added after this comparison: most of its magnets, ordered alloys and semimetals, every crystal of over 24 atoms, and those with Pr, Nd or a noble gas.", "properties": {"valence offset": {"bar": "missed, with a mean error in a change of 0.92 eV, against a bar of 0.35 and 1.76 for predicting no change", "least_change_taken_as_resolved": "0.95 eV"}, "conduction offset": {"bar": "missed, with a mean error in a change of 0.70 eV, against a bar of 0.35 and 1.42 for predicting no change", "least_change_taken_as_resolved": "0.95 eV"}}}, "known_limit": "Our DFT code often warns that a k-mesh, which is shifted off Γ, lacks the crystal's symmetry. For 107 bulk crystals with that warning, the HSE06 gaps were within 0.1 eV of VASP's. Its effect on the slabs is untested.", "warnings": ["Nothing tests how far the two crystals would react in time, or whether this interface could be grown. Other faces, endings or oxygen contents can give very different values."], "caution": "Some of these results are doubtful; see the notes after them.", "substrate": {"formula": "Si", "space_group": "Fd-3m", "lattice_lengths_A": [5.431, 5.431, 5.431], "face": "(111)", "cells_in_the_ending": 1, "outer_planes_before_relaxing": "Si, Si at 0.8 Å", "hse06_gap_eV": 1.12, "r2scan_rvv10_gap_without_spin_orbit_coupling_eV": 0.72, "spin_orbit_coupling_included": false, "bare_ionisation_energy_eV": 5.17, "bare_electron_affinity_eV": 4.06}, "film": {"formula": "Mg2Ge", "space_group": "Fm-3m", "lattice_lengths_A": [6.343, 6.343, 6.343], "face": "(111)", "cells_in_the_ending": 1, "outer_planes_before_relaxing": "Mg, Ge at 0.9 Å, Mg at 1.8 Å", "on_the_relaxed_bare_face": "each element's outermost atom lies at a depth of 0.0 Å for Mg and 0.7 Å for Ge", "note": "The lattice lengths are the unstrained crystal's, and the bare levels the strained film's.", "hse06_gap_eV": 0.42, "r2scan_rvv10_gap_without_spin_orbit_coupling_eV": 0.39, "spin_orbit_coupling_included": true, "bare_ionisation_energy_eV": 3.2, "bare_electron_affinity_eV": 2.78}, "fit": "3 cells of Mg₂Ge(111) on 4 of Si(111), with [11-2] along [10-1], in 51.1 Å² and 131 atoms; the film is strained by −1.1% and −1.1% in the plane and +0.7% along its normal", "values": {"valence_offset_eV": 0.23, "conduction_offset_eV": -0.47, "work_of_separation_J_per_m2": 1.35, "shortest_distance_across_A": 2.59, "interface_dipole_eV": -1.75, "alignment": "straddling (type I), with the lower conduction edge in Mg₂Ge and the higher valence edge in Mg₂Ge"}, "standard_errors": {}, "definitions": {"valence_offset_eV": "The film's valence edge less the substrate's.", "conduction_offset_eV": "The film's conduction edge less the substrate's.", "work_of_separation_J_per_m2": "The energy to part the interface into two relaxed slabs, with the film still strained.", "shortest_distance_across_A": "The shortest distance between an atom of the substrate and one of the film.", "interface_dipole_eV": "How far joining raises the film's levels against the substrate's, from where a common vacuum level puts them."}, "search": ["the learned potential PET-MAD, with D3's dispersion, relaxed 32 placings, and has a work of separation of 1.45 J/m² for this one", "Si ends, before relaxing and in one cell of its face, in Si, Si at 0.8 Å", "Mg₂Ge ends, before relaxing and in one cell of its face, in Mg, Ge at 0.9 Å, Mg at 1.8 Å", "the far face of Si, away from the interface, is capped with hydrogen, which the count of atoms includes"], "other_endings": [], "bonding": "shortest distance across 2.59 Å (Ge–Si, the film's atom first); contacts within 1.17 times their covalent radii and 0.7 Å of both atoms' shortest: Ge–Si 2.0 per nm² at 2.59 Å, Mg–Si 5.9 per nm² at 2.63 Å", "structure": {"cell_A": [[7.681, 0.0, 0.0], [-3.84, 6.652, 0.0], [0.0, 0.0, 64.0]], "symbols": "Si Si Si Si Si Si Si Si Si Si Si Si Si Si Si Si H Si Si Si Si Si Si Si Si Si Si Si Si Si Si Si Si H Si Si Si Si Si Si Si Si Si Si Si Si Si Si Si Si H Si Si Si Si Si Si Si Si Si Si Si Si Si Si Si Si H Mg Ge Mg Mg Ge Mg Mg Ge Mg Mg Ge Mg Mg Ge Mg Mg Ge Mg Mg Ge Mg Mg Ge Mg Mg Ge Mg Mg Ge Mg Mg Ge Mg Mg Ge Mg Mg Ge Mg Mg Ge Mg Mg Ge Mg Mg Ge Mg Mg Ge Mg Mg Ge Mg Mg Ge Mg Mg Ge Mg Mg Ge Mg", "substrate_atoms": 68, "positions_from_the_learned_potential_A": [[0.01, 0.0, 8.24], [1.93, 1.11, 9.0], [1.93, 1.11, 11.35], [0.01, 2.22, 12.13], [-0.0, 2.22, 14.48], [0.0, 0.0, 15.26], [0.0, 0.0, 17.61], [1.92, 1.11, 18.4], [1.92, 1.11, 20.75], [0.0, 2.22, 21.53], [0.0, 2.22, 23.88], [0.0, 0.0, 24.67], [3.83, 6.64, 27.01], [1.9, 1.08, 27.82], [1.89, 1.1, 30.19], [-0.05, 2.21, 30.91], [0.01, 0.01, 6.75], [-1.91, 3.33, 8.24], [0.01, 4.44, 9.0], [0.01, 4.44, 11.35], [-1.91, 5.55, 12.13], [-1.92, 5.54, 14.48], [-1.92, 3.33, 15.26], [-1.92, 3.33, 17.61], [-0.0, 4.43, 18.4], [-0.0, 4.43, 20.75], [-1.92, 5.54, 21.53], [-1.92, 5.54, 23.88], [-1.92, 3.33, 24.67], [-1.92, 3.33, 27.01], [-0.02, 4.45, 27.82], [-0.02, 4.44, 30.19], [-1.94, 5.54, 31.14], [-1.91, 3.33, 6.75], [3.85, 0.0, 8.24], [5.77, 1.11, 9.0], [5.77, 1.11, 11.35], [3.85, 2.22, 12.13], [3.84, 2.22, 14.48], [3.84, 0.0, 15.26], [3.84, 0.0, 17.61], [5.76, 1.11, 18.4], [5.76, 1.11, 20.75], [3.84, 2.22, 21.53], [3.84, 2.22, 23.88], [3.84, 0.0, 24.67], [3.82, 0.0, 27.01], [5.75, 1.11, 27.75], [5.75, 1.11, 30.08], [3.84, 2.19, 30.91], [3.85, 0.01, 6.75], [1.93, 3.33, 8.24], [3.85, 4.44, 9.0], [3.85, 4.44, 11.35], [1.93, 5.55, 12.13], [1.92, 5.54, 14.48], [1.92, 3.33, 15.26], [1.92, 3.33, 17.61], [3.84, 4.43, 18.4], [3.84, 4.43, 20.75], [1.92, 5.54, 21.53], [1.92, 5.54, 23.88], [1.92, 3.33, 24.67], [1.91, 3.32, 27.05], [3.86, 4.43, 27.82], [3.83, 4.42, 30.19], [1.92, 5.57, 30.91], [1.93, 3.33, 6.75], [0.59, 5.54, 57.25], [5.71, 1.1, 56.52], [3.15, 1.1, 55.51], [5.72, 1.1, 53.71], [3.16, 1.11, 52.76], [0.59, 5.54, 51.86], [3.15, 1.11, 50.02], [0.6, 5.54, 49.1], [5.72, 1.1, 48.17], [0.59, 5.54, 46.34], [5.72, 1.11, 45.41], [3.16, 1.1, 44.49], [5.71, 1.11, 42.65], [3.16, 1.11, 41.72], [0.59, 5.54, 40.8], [3.15, 1.11, 38.97], [0.57, 5.54, 38.03], [5.72, 1.1, 37.1], [0.54, 5.53, 35.16], [5.72, 1.1, 34.48], [3.28, 1.28, 33.29], [0.59, 1.1, 57.25], [1.87, 3.32, 56.52], [-0.69, 3.32, 55.51], [1.88, 3.32, 53.71], [-0.68, 3.32, 52.76], [0.59, 1.1, 51.86], [-0.69, 3.32, 50.02], [0.6, 1.11, 49.1], [1.88, 3.32, 48.17], [0.59, 1.11, 46.34], [1.88, 3.32, 45.41], [-0.69, 3.32, 44.49], [1.87, 3.32, 42.65], [-0.68, 3.32, 41.72], [0.59, 1.1, 40.8], [-0.69, 3.32, 38.97], [0.61, 1.09, 38.04], [1.88, 3.32, 37.07], [0.64, 1.05, 35.16], [1.88, 3.32, 34.44], [-0.58, 3.13, 33.29], [4.43, 3.32, 57.25], [-1.97, 5.54, 56.52], [3.15, 5.54, 55.51], [-1.97, 5.54, 53.71], [3.16, 5.54, 52.76], [4.44, 3.32, 51.86], [3.15, 5.54, 50.02], [4.44, 3.32, 49.1], [-1.97, 5.54, 48.17], [4.43, 3.32, 46.34], [-1.96, 5.54, 45.41], [3.16, 5.54, 44.49], [-1.97, 5.54, 42.65], [3.16, 5.54, 41.72], [4.44, 3.32, 40.8], [3.15, 5.54, 38.97], [4.44, 3.34, 38.04], [-1.97, 5.54, 37.25], [4.47, 3.38, 35.16], [-1.95, 5.54, 33.75], [2.95, 5.56, 33.3]], "relaxed_positions_A": [[0.01, 0.0, 8.24], [1.93, 1.11, 9.0], [1.93, 1.11, 11.35], [0.01, 2.22, 12.13], [0.0, 2.22, 14.48], [0.0, 0.0, 15.26], [0.0, 0.0, 17.61], [1.92, 1.11, 18.4], [1.92, 1.11, 20.75], [0.0, 2.22, 21.53], [0.0, 2.22, 23.88], [0.0, 0.0, 24.67], [3.84, 6.64, 27.02], [1.91, 1.09, 27.83], [1.93, 1.1, 30.2], [-0.01, 2.18, 30.89], [0.01, 0.01, 6.75], [-1.91, 3.33, 8.24], [0.01, 4.44, 9.0], [0.01, 4.44, 11.35], [-1.91, 5.55, 12.13], [-1.92, 5.54, 14.48], [-1.92, 3.33, 15.26], [-1.92, 3.33, 17.61], [0.0, 4.43, 18.4], [0.0, 4.43, 20.75], [-1.92, 5.54, 21.53], [-1.92, 5.54, 23.88], [-1.92, 3.33, 24.67], [-1.92, 3.33, 27.02], [-0.02, 4.45, 27.83], [-0.04, 4.42, 30.2], [-1.93, 5.54, 31.13], [-1.91, 3.33, 6.75], [3.85, 0.0, 8.24], [5.77, 1.11, 9.0], [5.77, 1.11, 11.35], [3.85, 2.22, 12.13], [3.84, 2.22, 14.48], [3.84, 0.0, 15.26], [3.84, 0.0, 17.61], [5.76, 1.11, 18.4], [5.76, 1.11, 20.75], [3.84, 2.22, 21.53], [3.84, 2.22, 23.88], [3.84, 0.0, 24.67], [3.83, 0.0, 27.02], [5.76, 1.11, 27.77], [5.75, 1.11, 30.12], [3.86, 2.23, 30.89], [3.85, 0.01, 6.75], [1.93, 3.33, 8.24], [3.85, 4.44, 9.0], [3.85, 4.44, 11.35], [1.93, 5.55, 12.13], [1.92, 5.54, 14.48], [1.92, 3.33, 15.26], [1.92, 3.33, 17.61], [3.84, 4.43, 18.4], [3.84, 4.43, 20.75], [1.92, 5.54, 21.53], [1.92, 5.54, 23.88], [1.92, 3.33, 24.67], [1.91, 3.33, 27.06], [3.85, 4.44, 27.82], [3.83, 4.46, 30.2], [1.88, 5.56, 30.89], [1.93, 3.33, 6.75], [0.6, 5.54, 57.11], [5.72, 1.1, 56.38], [3.17, 1.1, 55.38], [5.73, 1.1, 53.57], [3.17, 1.11, 52.63], [0.61, 5.54, 51.72], [3.17, 1.11, 49.88], [0.61, 5.54, 48.96], [5.73, 1.11, 48.03], [0.61, 5.54, 46.2], [5.73, 1.11, 45.27], [3.17, 1.11, 44.35], [5.73, 1.11, 42.51], [3.17, 1.11, 41.59], [0.61, 5.54, 40.66], [3.17, 1.11, 38.83], [0.59, 5.54, 37.89], [5.73, 1.11, 36.98], [0.56, 5.54, 35.04], [5.73, 1.1, 34.34], [3.26, 1.22, 33.25], [0.6, 1.1, 57.11], [1.88, 3.32, 56.38], [-0.68, 3.32, 55.38], [1.89, 3.32, 53.57], [-0.67, 3.32, 52.63], [0.61, 1.11, 51.72], [-0.67, 3.32, 49.88], [0.61, 1.11, 48.96], [1.89, 3.32, 48.03], [0.61, 1.11, 46.2], [1.89, 3.32, 45.27], [-0.67, 3.32, 44.35], [1.89, 3.32, 42.51], [-0.67, 3.32, 41.59], [0.61, 1.11, 40.66], [-0.67, 3.32, 38.83], [0.62, 1.09, 37.89], [1.88, 3.32, 36.96], [0.63, 1.07, 35.04], [1.89, 3.32, 34.27], [-0.62, 3.18, 33.25], [4.44, 3.32, 57.11], [-1.96, 5.54, 56.38], [3.17, 5.54, 55.38], [-1.95, 5.54, 53.57], [3.17, 5.54, 52.63], [4.45, 3.32, 51.72], [3.17, 5.54, 49.88], [4.45, 3.32, 48.96], [-1.95, 5.54, 48.03], [4.45, 3.32, 46.2], [-1.95, 5.54, 45.27], [3.17, 5.54, 44.35], [-1.95, 5.54, 42.51], [3.17, 5.54, 41.59], [4.45, 3.32, 40.66], [3.17, 5.54, 38.83], [4.45, 3.34, 37.89], [-1.95, 5.54, 37.07], [4.47, 3.36, 35.04], [-1.95, 5.54, 33.72], [3.02, 5.57, 33.25]], "largest_force_eV_per_A": 0.023}, "spins_of_the_dangling_bonds": ["from a start with opposed spins, and in our DFT code's spheres, the 4 atoms with dangling bonds on Si's joining face keep 0.23 µB, of both signs, when it's bare, and next to none in the joined cell", "spin on the dangling bonds of its joining face lowers Si's bare slab by 0.21 J/m², once it's relaxed again", "starting the dangling bonds with spin lowers the joined cell by next to nothing"], "notes_on_the_results": {"warnings": ["Alone, the slab of Si isn't fully reconstructed, and only its spins keep states out of the depths of its gap. Its bare levels, the dipole and the work may therefore be far from a real surface's, and so may the line-up where the crystals hardly bond.", "The dangling bonds' spins were started only in the collinear ways that the method names, on structures that were found without them. r²SCAN often favours magnetism too much, and the real face may have none."]}, "run_times": ["structure search with the learned potential PET-MAD and D3 (131 atoms): 221 s on 16 vCPUs (AMD EPYC).", "r²SCAN+rVV10 potentials and edges of a bulk crystal in our DFT code, 2 runs (2 to 3 atoms): 4 to 5 s each on 16 vCPUs (AMD EPYC, Intel Xeon).", "HSE06 band edges of a bulk crystal in our DFT code, 2 runs (2 to 3 atoms): 6 to 9 s each on 16 vCPUs (AMD EPYC, Intel Xeon).", "r²SCAN+rVV10 relaxation of a slab in our DFT code, 3 runs (63 to 131 atoms): 75 to 524 s each on 16 vCPUs (AMD EPYC).", "r²SCAN+rVV10 single point of a slab in our DFT code, 3 runs (63 to 131 atoms): 43 to 184 s each on 16 vCPUs (AMD EPYC).", "r²SCAN+rVV10 single point of a slab, from further starts of its spins, in our DFT code, 4 runs (68 to 131 atoms): 49 to 288 s each on 16 vCPUs (AMD EPYC, Intel Xeon).", "r²SCAN+rVV10 relaxation of a slab, from further starts of its spins, in our DFT code (68 atoms): 146 s on 16 vCPUs (AMD EPYC).", "HSE06 band edges of Si, at listed points and over the zone, in our DFT code (2 atoms): 7 s on 16 vCPUs (AMD EPYC).", "HSE06 band edges of Mg₂Ge, at listed points and over the zone, in our DFT code (3 atoms): 7 s on 16 vCPUs (AMD EPYC)."]}